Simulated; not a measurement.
{"formula": "BiCu2O3", "space_group": "C2/m", "property": "plasma frequency and Fermi velocity", "method": {"name": "r²SCAN+U (U = 3 eV on Cu)", "program": "The DFT code and BoltzTraP2 26.3.1", "known_error": "In our tests on 28 metals, its plasma frequencies missed the measured ones by 13% in the median and were mostly too high, most of all in the magnets Fe and FeSn, at 1.7 and 2.6 times the measured."}, "notes": ["The sums over the Fermi surface are at 300 K, without spin–orbit coupling. The plasma frequency is Drude's, unscreened. All electrons are taken to have one mean free path λ, which isn't calculated. Correlations that make electrons heavier are left out.", "These figures depend on the U, and this method can leave a real Mott insulator metallic.", "These are the figures of the magnetic order that is given, and can change much with that order.", "The remaining notes are on the crystal's structure and ground state.", "r²SCAN+U can choose the wrong magnetic order, or give one to a crystal that really has none."], "caution": "Some of these results are doubtful; see the notes after them.", "structure": {"cell": {"a": 9.171, "b": 6.399, "c": 6.074, "beta": 116.32}, "sites": [["Bi", "4i", 0.3708, 0, 0.6546], ["Cu", "2a", 0, 0, 0], ["Cu", "2c", 0, 0, 0.5], ["Cu", "4e", 0.25, 0.25, 0], ["O", "4g", 0, 0.2867, 0], ["O", "8j", 0.1732, 0.2038, 0.6571]], "relaxed_in": "r²SCAN+U (U = 3 eV on Cu)", "starting_structure": "a guess, made by putting other elements into another crystal's structure, and relaxing or resizing it with learned potentials"}, "values": {"plasma_frequency_eV": 0.71, "rms_fermi_velocity_1e5_m_per_s": 2.91, "resistivity_times_mean_free_path_1e-16_ohm_m2": 316, "lowest_plasma_frequency_eV": 0.17, "highest_plasma_frequency_eV": 1.19, "resistivity_times_mean_free_path_along_best_axis_1e-16_ohm_m2": 118, "resistivity_times_mean_free_path_along_worst_axis_1e-16_ohm_m2": null, "spin_polarisation_of_current_percent": 100}, "ground_state": {"method": "r²SCAN+U", "program": "dft", "energy_above_hull_meV_per_atom": 97, "magnetic_order": "ferrimagnetic", "kind_of_order_is_decided_in_this_method": false}, "notes_on_the_results": {"notes": ["The plasma frequency is 1.19 eV along a, 0.26 along b and 0.17 normal to the ab plane, with a root mean square of 0.71.", "The resistivity times λ is 118 × 10⁻¹⁶ Ω m² along a, 1400 along b and 3400 normal to the ab plane, with a harmonic mean of 316. A product of over 999 isn't given as a value, since it is only rough, and the k-mesh's noise can make it far too low.", "The mean plasma frequency is 0.71 eV for the spin of the positive moments and 0.00 eV for the spin of the negative moments, which add in squares. In these sums the two spins have 0.03 and 0.00 states per eV and atom. With one relaxation time, the current's spin polarisation is 100%, in favour of the spin of the positive moments.", "A plasma frequency under 0.2 eV may be mostly the k-mesh's noise.", "A check of the slopes at some points suggests that the interpolation makes the plasma frequency about 5% too low.", "Its free electrons move almost only along one direction. Such a metal often opens a gap by a Peierls distortion, which needs a larger cell or less symmetry than the relaxation allows.", "In this method it has few carriers, whose number rests on a slight overlap of the bands, so these figures are only rough.", "The remaining notes are on the crystal's structure and ground state.", "The crystal's relaxation began in space group P2_1/c with 24 atoms in the primitive cell, and ended within 0.03 Å of the higher symmetry of space group C2/m.", "The crystal comes out as a metal with its U, which suits insulators: a U favours moments, and an order of charges or orbitals that would open a gap can be missed."]}, "run_times": {"this_property": ["r²SCAN+U single point with band energies, 49 runs (12 atoms, 576 k-points, spin-polarised): from 21 s (bands at 659 k-points) to 88 s (bands at 632 k-points) on 16 vCPUs, summing to 39 min.", "BoltzTraP2, band interpolation and Boltzmann transport, 4 runs (12 atoms, 2 bands): from 2 s (137 irreducible k-points) to 27 s (2,628 irreducible k-points) on 4 vCPUs (AMD EPYC), summing to 34 s.", "BoltzTraP2, band interpolation and Boltzmann transport, 2 runs (12 atoms, 2 bands): 99 s (7,582 irreducible k-points) and 13 min (15,814 irreducible k-points) on 32 vCPUs.", "Together these used 18 vCPU-hours."]}}